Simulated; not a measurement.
{"reaction": "Hf(CH3)2Cp2 + SiH(OSiH3)3 → Hf(Si(OSiH3)3)(CH3)2Cp + CpH", "site": "SiH(OSiH3)3 stands for a hydride. The surface is silica.", "what": "Exchange. It breaks Hf–C and H–Si, and makes Hf–Si and H–C.", "abbreviations": {"CpH": "cyclopentadiene, C5H6", "Cp": "cyclopentadienyl, C5H5"}, "about": "In area-selective deposition, unwanted growth often starts at a few sites or flaws of the surface that should stay bare. This is one first reaction at such a site, of a precursor, a fragment of one, an inhibitor, a co-reactant or a by-product. The second reactant is a small molecule that stands for one site of a surface, and its other groups only cap the bonds that would go on into the solid. It's free in the gas, so it lacks the solid's stiffness, crowding and neighbouring sites, and a cap that bends round and binds can set a value or a trend. Each molecule is taken as a monomer, though some dimerise, as many of Al's do. The entropies and rates are those of two free molecules, so they don't give a chance of sticking to a surface. The reaction was listed by rule, so the same pair may react faster in another way, and its molecules may never have been made. A complex may be held by a cap, and needn't be the lowest. Formulas show which atoms were joined at the start, and no multiple bonds.", "method": {"program": "PySCF 2.15.1, in Gaussian basis sets with density fitting. Elements beyond Kr have scalar-relativistic core potentials, and lighter ones no relativity.", "search": "The learned potential OrbMol-v2 searched each molecule's shapes, conformers and spins. It sought the path from random guesses with the bonds half made, and by drawing the free molecules together, and followed each saddle down on both sides. Isomers of one complex are taken to interconvert freely.", "structures": "The lowest few forms of each molecule and the lowest path's saddles were relaxed in ωB97X-D3(BJ), in def2-TZVP with def2-SVP on C and H. So were that path's intermediates, and the reactants' complex and the deepest one where the potential binds them by over 34 kJ/mol, in one whole spin. That functional also gave the harmonic vibrations (by finite differences), the dipoles, the Mayer bond orders and the Hirshfeld charges, whose free atoms are spherical, spin-restricted Hartree–Fock ones.", "energies": "Single points on those structures in def2-TZVPD, with no counterpoise correction. ωB97M-V is the main method, and each molecule has the spin that is lowest in it. Open shells are unrestricted, and so is a singlet saddle, pair's complex or molecule with a partly filled d shell, where ωB97X-D3(BJ) finds that lower. Those states were tested for stability only in that functional, from which the others start. The d⁰ molecules of Cr, Ru and Os were tested too, unless a doubt says otherwise, but are taken as open shells only where all four functionals prefer that by 8 kJ/mol or more, since exact exchange favours it. Other singlet molecules are restricted and untested. r²SCAN has no exact exchange, and usually puts barriers too low. Spin–orbit coupling is left out, but for the levels of free O, OH and halogen atoms, which are from separate first-order PBE0 runs in our DFT code.", "thermal_terms": "Ideal gases at 1 bar, of rigid rotors with unscaled harmonic vibrations, each in one conformer. The entropy of modes under about 100 cm⁻¹ is damped by Grimme's formula. All the methods share these terms.", "rates": "Transition-state theory from the free reactants over each saddle, with Eckart's tunnelling. That is in series with their meeting, as hard spheres 5 Å across, and with the products' parting, by detailed balance with such a meeting (or for a single product, with its falling apart at kT/h). They're forward rates, in the limit of high pressure, with any complex in a steady state. An error of 10 kJ/mol changes one eightfold at 300 °C. The shared entropies' error can be tenfold too, and isn't in the spread."}, "known_errors": ["Against measurements on small molecules, ωB97M-V missed three of our five marks. Its reaction enthalpies are off by 7 kJ/mol on average (8%) in 27 cases with no transition metal, which passed, and by 20 (24%) in 14 with one, which missed. Its 16 rates of abstraction are off threefold on average, which passed. Its 12 other rates are off twentyfold, and their changes between like cases by 106%, which missed. The worst are its only two of transition metals: Ti(NMe2)4 with NH3 is ten million times too slow, for no known reason, and Fe(CO)4 with H2, which changes spin, 20,000 times too fast. Its 20 activation energies are off by 7 kJ/mol (42%), which missed. In that order CCSD(T), which lacks that Ti case, is off by 6%, 16%, elevenfold, eightfold and 21%. Four more cases have no calculated rate. Nearly all the rates are of silanes and germanes, and none is of Mo, W, Ru, Rh or Ir, nor of an exchange between centres, a silylation, an addition to an oxo or a transfer of O.", "In 47 random cases with a rate, most of them small, a separate search from other random starts gave one over ten times higher in 1 (2%), by 300,000 times, and over ten times lower in 2.", "DFT refines only the potential's lowest saddle for a stage, unless that fails. ", "No site's model was checked against a measurement on a surface. So a small difference between two sites may be chance."], "molecules": {"Hf(CH3)2Cp2": {"spin": "singlet", "reacting_bonds": ["Hf–C 2.50 Å, order 0.35; summed over that group's 5 donor atoms, 1.67"], "charges_e": ["Hf +0.53"], "dipole_D": 1.9, "symmetry_number": 2}, "SiH(OSiH3)3": {"spin": "singlet", "reacting_bonds": ["H–Si 1.47 Å, order 0.97"], "dipole_D": 0.9, "symmetry_number": 3}, "Hf(Si(OSiH3)3)(CH3)2Cp": {"search": "This form is from a further search, which drew its ligands' loose donor atoms to the metal. It's 7 kJ/mol under the first search's in ωB97M-V, from which the path was sought.", "spin": "singlet", "reacting_bonds": ["Hf–Si 2.66 Å, order 0.73"], "charges_e": ["Hf +0.56"], "dipole_D": 2.31, "symmetry_number": 1}, "CpH": {"spin": "singlet", "reacting_bonds": ["H–C 1.11 Å, order 0.92"], "dipole_D": 0.49, "symmetry_number": 2}}, "reaction_enthalpy_at_298_K_kJ_mol": {"ωB97M-V": 206.0, "PW6B95-D3(BJ)": 207.5, "PBE0-D3(BJ)": 199.4, "r²SCAN-D4": 208.0, "range": "8.6 kJ/mol, 4% of their mean size", "signs": "agree"}, "of_which_zero_point_kJ_mol": -5.5, "reaction_entropy_at_298_K_J_mol_K": 15.6, "ωB97M-V_reaction_free_energy_at_1_bar_kJ_mol": {"100 °C": 200.5, "200 °C": 199.4, "300 °C": 198.2, "400 °C": 197.0}, "paths": [{"whole_spin": "singlet", "tries": 200, "path": "The lowest found. A lower one may exist.", "stages": [{"imaginary_mode_cm-1": "56i", "enthalpy_over_the_free_reactants_at_298_K_kJ_mol": {"ωB97M-V": 232.2, "PW6B95-D3(BJ)": 206.5, "PBE0-D3(BJ)": 209.7, "r²SCAN-D4": 217.0, "range": "25.7 kJ/mol, 12% of their mean size", "signs": "agree"}, "of_which_zero_point_kJ_mol": 12.8, "entropy_at_298_K_J_mol_K": -233.0, "parting": ["Hf–C 2.53 Å, order 0.18; summed over that group's 5 donor atoms, 1.34", "H–Si 2.39 Å, order 0.09"], "forming": ["Hf–Si 2.71 Å, order 0.82", "H–C 1.17 Å, order 0.73"], "other_bonds_between_the_two": ["Hf–H 2.18 Å, order 0.14"], "charge_on_the_first_reactants_atoms_e": 0.21, "structure_Å": "Hf 0.00 0.00 0.00; C 1.78 -1.12 1.04; H 2.14 -0.74 2.02; H 2.65 -1.12 0.36; H 1.52 -2.17 1.21; C -2.18 0.79 0.51; H -2.54 1.25 -0.43; H -2.91 0.01 0.77; H -2.27 1.56 1.29; C 0.60 -1.95 -1.46; H 1.56 -2.44 -1.31; C 0.35 -0.87 -2.33; H 1.08 -0.39 -2.99; C -1.03 -0.52 -2.23; H -1.54 0.27 -2.77; C -1.62 -1.41 -1.30; H -2.67 -1.41 -1.01; C -0.62 -2.28 -0.80; H -0.75 -3.07 -0.07; C 0.80 2.05 1.24; H 0.98 2.72 2.10; C 1.99 1.56 0.50; H 2.89 1.17 0.97; C 1.77 1.68 -0.85; H 2.45 1.38 -1.64; C 0.46 2.31 -1.05; H 0.02 2.54 -2.02; C -0.11 2.57 0.17; H -1.05 3.07 0.35; Si -3.41 -2.73 1.81; H -4.28 -1.85 0.98; H -4.16 -3.14 3.02; H -3.09 -3.94 1.01; O -2.03 -1.99 2.23; Si -0.87 -0.83 2.44; H 0.29 1.17 1.82; O 0.18 -1.57 3.48; Si 0.48 -3.15 3.76; H -0.45 -3.71 4.77; H 0.35 -3.97 2.52; H 1.87 -3.29 4.27; O -1.54 0.34 3.41; Si -3.03 0.69 3.99; H -3.31 2.13 3.75; H -3.09 0.43 5.45; H -4.08 -0.12 3.32"}], "lowest_complexes_found": [{"what": "the products' complex", "enthalpy_over_the_free_reactants_at_298_K_kJ_mol": {"ωB97M-V": 179.7, "PW6B95-D3(BJ)": 181.7, "PBE0-D3(BJ)": 171.0, "r²SCAN-D4": 184.6, "range": "13.6 kJ/mol, 8% of their mean size", "signs": "agree"}, "entropy_at_298_K_J_mol_K": -169.5, "parting": ["Hf–C 2.98 Å, order 0.17; summed over that group's 5 donor atoms, 0.34", "H–Si 5.31 Å, order 0.00"], "forming": ["Hf–Si 2.74 Å, order 0.88", "H–C 1.10 Å, order 0.91"], "charge_on_the_first_reactants_atoms_e": 0.26}]}], "rates": {"°C": [100, 200, 300, 400], "log10_rate_constant_cm3_per_molecule_and_s": {"ωB97M-V": [-51.1, -44.1, -39.4, -36.2], "PW6B95-D3(BJ)": [-47.5, -41.2, -37.1, -34.2], "PBE0-D3(BJ)": [-48.0, -41.6, -37.4, -34.4], "r²SCAN-D4": [-49.0, -42.4, -38.1, -35.0], "range": [3.6, 2.9, 2.3, 2.0]}, "ωB97M-V_log10_chance_per_collision": [-41.4, -34.4, -29.9, -26.6], "ωB97M-V_limited_at_300_°C_by": "a saddle", "ωB97M-V_tunnelling_factor_at_the_highest_saddle": [1.0, 1.0, 1.0, 1.0]}, "doubts": ["Some of these results are doubtful; see the notes after them."], "notes_on_the_results": {"doubts": ["In the product the new group has bent back and binds the metal again (Hf–O 2.27 Å, order 0.30), which lowers its enthalpy and entropy. A surface may not allow that, unless it's by a neighbouring group of the site itself."]}, "run_times": ["search over shapes, conformers and spins, with the learned potential OrbMol-v2, 2 runs (29 to 35 atoms): 124 to 193 s each on 16 vCPUs (AMD EPYC, Intel Xeon).", "ωB97X-D3(BJ) relaxations and vibrations, and single points in four functionals, in PySCF, 2 runs (17 to 29 atoms): 1,118 to 4,411 s each on 8 vCPUs (AMD EPYC).", "search over shapes, conformers and spins, with the learned potential OrbMol-v2, 2 runs (11 to 17 atoms): 20 to 73 s each on 4 vCPUs (AMD EPYC).", "ωB97X-D3(BJ) relaxations and vibrations, and single points in four functionals, in PySCF, 2 runs (35 atoms): 5,311 to 6,590 s each on 32 vCPUs (AMD EPYC).", "ωB97X-D3(BJ) relaxations and vibrations, and single points in four functionals, in PySCF (11 atoms): 154 s on 4 vCPUs (AMD EPYC).", "search for a reaction's path, with the learned potential OrbMol-v2 (46 atoms): 2,940 s on 16 vCPUs (Intel Xeon).", "ωB97X-D3(BJ) saddle search and vibrations, and single points in four functionals, in PySCF (46 atoms): 18,977 s on 32 vCPUs (AMD EPYC).", "ωB97X-D3(BJ) relaxation of a complex, its vibrations, and single points in four functionals, in PySCF (46 atoms): 18,366 s on 32 vCPUs (AMD EPYC).", "search for a reaction's path, with the learned potential OrbMol-v2 (46 atoms): 2,422 s on 32 vCPUs (AMD EPYC).", "search for forms with a further donor on the metal, with the learned potential OrbMol-v2 (35 atoms): 190 s on 8 vCPUs (AMD EPYC)."]}